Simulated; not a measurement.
{"material": "I-42d ZnSiAs₂(110) on F-43m AlSb(110)", "family": "junctions of semiconductors and insulators", "design": {"substrate": "AlSb", "film": "ZnSiAs2", "fit": 1}, "method": "One abrupt interface between two stoichiometric slabs in vacuum, at 0 K, with the film strained to the substrate. Indices are on the axes of each space group's standard setting. Each crystal was relaxed beforehand in r²SCAN+rVV10 in VASP. The learned potential PET-MAD ranked its faces and endings, and with D3 chose the arrangement, and but for magnetic metals and some other magnets set the film's thinning and inner displacements and each slab's far face, which DFT holds as they are. r²SCAN+rVV10 in our DFT code (PAW, 480 eV, dipole correction) relaxed up to 6 Å on each side of the interface, and the same atoms of each slab alone, for up to three pairs of endings. The values are those of the pair with the highest work of separation less the cost of its two cuts, which is the potential's less what the bare slabs gain in DFT. Band edges are those of the unstrained bulk crystals in HSE06, plus any spin–orbit shift from r²SCAN in VASP, lined up by the atoms' potentials in each slab's middle, and followed to the interface along any field there.", "check_against_measurements": {"summary": "The valence offsets were compared with published measurements on 103 pairs, whatever face was measured, and the conduction offsets on 40, many of them derived from measured gaps. They were 0.91 and 0.93 eV off (root mean square). Half of the valence offsets were within 0.38 eV, but 19 missed by over 1 eV, and the worst by 3.9 eV. Sorted afterwards, those with a face that is said to be made neutral by a partly filled plane, or with a warning of a field, did no better than predicting no change, and those with a gap of over 6 eV were about 1.2 eV off. The work and the dipole are unchecked. About a fifth of the library was added after this comparison: most of its magnets, ordered alloys and semimetals, every crystal of over 24 atoms, and those with Pr, Nd or a noble gas.", "properties": {"valence offset": {"bar": "missed, with a mean error in a change of 0.92 eV, against a bar of 0.35 and 1.76 for predicting no change", "least_change_taken_as_resolved": "0.95 eV"}, "conduction offset": {"bar": "missed, with a mean error in a change of 0.70 eV, against a bar of 0.35 and 1.42 for predicting no change", "least_change_taken_as_resolved": "0.95 eV"}}}, "known_limit": "Our DFT code often warns that a k-mesh, which is shifted off Γ, lacks the crystal's symmetry. For 107 bulk crystals with that warning, the HSE06 gaps were within 0.1 eV of VASP's. Its effect on the slabs is untested.", "warnings": ["Nothing tests how far the two crystals would react in time, or whether this interface could be grown. Other faces, endings or oxygen contents can give very different values."], "substrate": {"formula": "AlSb", "space_group": "F-43m", "lattice_lengths_A": [6.165, 6.165, 6.165], "face": "(110)", "cells_in_the_ending": 1, "outer_planes_before_relaxing": "AlSb, AlSb at 2.2 Å", "on_the_relaxed_bare_face": "each element's outermost atom lies at a depth of 0.0 Å for Sb and 0.8 Å for Al", "hse06_gap_eV": 1.55, "r2scan_rvv10_gap_without_spin_orbit_coupling_eV": 1.45, "spin_orbit_coupling_included": true, "bare_ionisation_energy_eV": 5.07, "bare_electron_affinity_eV": 3.51}, "film": {"formula": "ZnSiAs2", "space_group": "I-42d", "lattice_lengths_A": [5.592, 5.592, 10.902], "face": "(110)", "cells_in_the_ending": 1, "outer_planes_before_relaxing": "ZnSiAs₂, ZnSiAs₂ at 2.0 Å", "on_the_relaxed_bare_face": "each element's outermost atom lies at a depth of 0.0 Å for As, 0.9 Å for Zn and 0.9 Å for Si", "note": "The lattice lengths are the unstrained crystal's, and the bare levels the strained film's.", "hse06_gap_eV": 1.69, "r2scan_rvv10_gap_without_spin_orbit_coupling_eV": 1.37, "spin_orbit_coupling_included": true, "bare_ionisation_energy_eV": 5.26, "bare_electron_affinity_eV": 3.57}, "fit": "2 cells of ZnSiAs₂(110) on 3 of AlSb(110), with [1-10] along [1-1-2], in 80.6 Å² and 162 atoms; the film is strained by −2.1% and −4.5% in the plane and +1.8% along its normal", "values": {"valence_offset_eV": 0.03, "conduction_offset_eV": 0.17, "work_of_separation_J_per_m2": 0.85, "shortest_distance_across_A": 2.42, "interface_dipole_eV": 0.22, "alignment": "between types I and II, as the two valence edges are nearly level"}, "standard_errors": {}, "definitions": {"valence_offset_eV": "The film's valence edge less the substrate's.", "conduction_offset_eV": "The film's conduction edge less the substrate's.", "work_of_separation_J_per_m2": "The energy to part the interface into two relaxed slabs, with the film still strained.", "shortest_distance_across_A": "The shortest distance between an atom of the substrate and one of the film.", "interface_dipole_eV": "How far joining raises the film's levels against the substrate's, from where a common vacuum level puts them."}, "search": ["the learned potential PET-MAD, with D3's dispersion, relaxed 32 placings, and has a work of separation of 0.90 J/m² for this one", "AlSb ends, before relaxing and in one cell of its face, in AlSb, AlSb at 2.2 Å", "ZnSiAs₂ ends, before relaxing and in one cell of its face, in ZnSiAs₂, ZnSiAs₂ at 2.0 Å"], "other_endings": [], "bonding": "shortest distance across 2.42 Å (Si–Al, the film's atom first); contacts within 1.17 times their covalent radii and 0.7 Å of both atoms' shortest: Si–Al 2.5 per nm² at 2.42–2.56 Å, As–Al 2.5 per nm² at 2.50–2.64 Å, Zn–Sb 2.5 per nm² at 2.57–2.98 Å, As–Sb 2.5 per nm² at 2.61–2.70 Å", "structure": {"cell_A": [[4.359, 6.165, 0.0], [-8.719, 6.165, 0.0], [0.0, 0.0, 60.48]], "symbols": "Al Sb Al Sb Al Sb Al Sb Al Sb Al Sb Al Sb Al Sb Al Sb Al Sb Al Sb Al Sb Al Sb Al Sb Al Sb Al Sb Al Sb Al Sb Al Sb Al Sb Al Sb Al Sb Al Sb Al Sb Al Sb Al Sb Al Sb Al Sb Al Sb Al Sb Al Sb Al Sb Al Sb As Zn Si As As Zn Si As As Zn Si As As Zn Si As As Zn Si As As Zn Si As As Zn Si As As Zn Si As As Zn Si As As Zn Si As As Zn Si As As Zn Si As As Zn Si As As Zn Si As As Zn Si As As Zn Si As As Zn Si As As Zn Si As As Zn Si As As Zn Si As As Zn Si As As Zn Si As As Zn Si As As Zn Si As", "substrate_atoms": 66, "positions_from_the_learned_potential_A": [[-4.37, 6.65, 7.68], [-2.18, 7.9, 6.87], [-2.18, 9.22, 9.19], [-4.36, 10.77, 9.33], [-4.36, 6.19, 11.49], [-2.18, 7.74, 11.45], [-2.18, 9.25, 13.65], [-4.36, 10.79, 13.65], [-4.36, 6.17, 15.83], [-2.18, 7.71, 15.83], [-2.18, 9.25, 18.01], [-4.36, 10.79, 18.01], [-4.36, 6.17, 20.19], [-2.18, 7.71, 20.19], [-2.18, 9.25, 22.37], [-4.36, 10.79, 22.37], [-4.36, 6.15, 24.52], [-2.17, 7.65, 24.51], [-2.23, 9.31, 26.57], [-4.42, 10.76, 26.57], [-4.42, 6.12, 28.73], [-2.19, 7.51, 28.47], [-0.01, 0.49, 7.68], [-6.54, 7.9, 6.87], [-6.54, 9.22, 9.19], [0.0, 4.61, 9.33], [-0.0, 0.02, 11.49], [-6.54, 7.74, 11.45], [-6.54, 9.25, 13.65], [0.0, 4.62, 13.65], [0.0, 0.0, 15.83], [-6.54, 7.71, 15.83], [-6.54, 9.25, 18.01], [0.0, 4.62, 18.01], [-8.72, 6.17, 20.19], [-6.54, 7.71, 20.19], [2.18, 3.08, 22.37], [0.0, 4.62, 22.37], [-0.02, 0.05, 24.48], [-6.54, 7.68, 24.49], [2.16, 3.05, 26.62], [0.08, 4.66, 26.89], [0.01, 0.02, 28.64], [-6.49, 7.66, 28.71], [-0.01, 6.65, 7.68], [-2.18, 1.73, 6.87], [-2.18, 3.06, 9.19], [-4.36, 4.61, 9.33], [-0.0, 6.19, 11.49], [-2.18, 1.57, 11.45], [-2.18, 3.08, 13.65], [-4.36, 4.62, 13.65], [0.0, 6.17, 15.83], [-2.18, 1.54, 15.83], [-2.18, 3.08, 18.01], [-4.36, 4.62, 18.01], [0.0, 6.17, 20.19], [-2.18, 1.54, 20.19], [-2.18, 3.08, 22.37], [-4.36, 4.62, 22.37], [0.03, 6.14, 24.61], [-2.18, 1.58, 24.61], [-2.12, 3.16, 26.79], [-4.37, 4.54, 26.65], [-0.0, 5.89, 29.34], [-2.28, 1.71, 29.07], [-3.57, 11.19, 53.61], [0.64, 5.85, 52.71], [-1.54, 2.99, 52.72], [0.77, 8.21, 53.26], [-0.22, 1.84, 51.19], [-4.4, 11.76, 51.31], [-0.19, 8.76, 51.18], [2.03, 4.91, 51.04], [0.87, 8.01, 49.19], [-1.23, 2.59, 49.1], [0.97, 5.7, 49.11], [-3.42, 11.14, 49.12], [2.04, 4.97, 47.18], [-0.12, 8.76, 47.12], [-4.48, 11.85, 47.13], [-0.19, 1.82, 47.07], [-3.46, 11.07, 45.16], [0.97, 5.67, 45.11], [-1.21, 2.6, 45.11], [0.95, 8.05, 45.06], [-0.14, 1.89, 43.15], [-4.48, 11.84, 43.1], [-0.13, 8.76, 43.1], [1.99, 4.91, 43.05], [0.9, 7.99, 41.14], [-1.21, 2.59, 41.09], [0.97, 5.68, 41.09], [-3.41, 11.13, 41.04], [2.04, 4.97, 39.13], [-0.12, 8.76, 39.08], [-4.48, 11.85, 39.08], [-0.19, 1.82, 39.03], [-3.46, 11.07, 37.12], [0.97, 5.67, 37.06], [-1.21, 2.6, 37.07], [0.95, 8.05, 37.01], [-0.08, 1.85, 35.17], [-4.37, 11.81, 35.0], [-0.2, 8.77, 35.08], [2.1, 4.89, 35.06], [0.91, 7.97, 33.22], [-1.27, 2.65, 33.28], [0.96, 5.64, 33.18], [-3.39, 11.17, 32.85], [1.78, 4.94, 31.11], [1.75, 2.56, 30.99], [4.0, 5.72, 30.99], [-0.56, 1.86, 31.17], [-1.39, 5.03, 53.61], [-5.9, 5.85, 52.71], [-3.72, 9.16, 52.72], [-5.77, 8.21, 53.26], [-2.4, 8.01, 51.19], [-2.22, 5.59, 51.31], [-6.73, 8.76, 51.18], [-4.51, 4.91, 51.04], [-5.67, 8.01, 49.19], [-3.41, 8.75, 49.1], [-5.57, 5.7, 49.11], [-1.24, 4.97, 49.12], [-4.5, 4.97, 47.18], [-6.66, 8.76, 47.12], [-2.31, 5.68, 47.13], [-2.36, 7.99, 47.07], [-1.28, 4.91, 45.16], [-5.57, 5.67, 45.11], [-3.39, 8.76, 45.11], [-5.59, 8.05, 45.06], [-2.32, 8.05, 43.15], [-2.3, 5.68, 43.1], [-6.66, 8.76, 43.1], [-4.54, 4.91, 43.05], [-5.64, 7.99, 41.14], [-3.39, 8.76, 41.09], [-5.57, 5.68, 41.09], [-1.23, 4.97, 41.04], [-4.5, 4.97, 39.13], [-6.66, 8.76, 39.08], [-2.31, 5.68, 39.08], [-2.36, 7.99, 39.03], [-1.28, 4.91, 37.12], [-5.57, 5.67, 37.06], [-3.39, 8.76, 37.07], [-5.59, 8.05, 37.01], [-2.41, 8.09, 35.07], [-2.41, 5.72, 35.16], [-6.61, 8.75, 35.03], [-4.63, 4.92, 34.93], [-5.68, 8.01, 32.95], [-3.44, 8.82, 32.95], [-5.5, 5.68, 32.85], [-1.23, 5.0, 33.22], [-4.13, 4.98, 30.93], [0.16, 8.73, 31.04], [-1.86, 5.74, 31.11], [-2.13, 8.07, 31.03]], "relaxed_positions_A": [[-4.37, 6.65, 7.68], [-2.18, 7.9, 6.87], [-2.18, 9.22, 9.19], [-4.36, 10.77, 9.33], [-4.36, 6.19, 11.49], [-2.18, 7.74, 11.45], [-2.18, 9.25, 13.65], [-4.36, 10.79, 13.65], [-4.36, 6.17, 15.83], [-2.18, 7.71, 15.83], [-2.18, 9.25, 18.01], [-4.36, 10.79, 18.01], [-4.36, 6.17, 20.19], [-2.18, 7.71, 20.19], [-2.18, 9.25, 22.37], [-4.36, 10.79, 22.37], [-4.36, 6.15, 24.53], [-2.16, 7.66, 24.5], [-2.22, 9.3, 26.57], [-4.4, 10.77, 26.57], [-4.43, 6.1, 28.73], [-2.18, 7.49, 28.48], [-0.01, 0.49, 7.68], [-6.54, 7.9, 6.87], [-6.54, 9.22, 9.19], [0.0, 4.61, 9.33], [-0.0, 0.02, 11.49], [-6.54, 7.74, 11.45], [-6.54, 9.25, 13.65], [0.0, 4.62, 13.65], [0.0, 0.0, 15.83], [-6.54, 7.71, 15.83], [-6.54, 9.25, 18.01], [0.0, 4.62, 18.01], [-8.72, 6.17, 20.19], [-6.54, 7.71, 20.19], [2.18, 3.08, 22.37], [0.0, 4.62, 22.37], [-0.02, 0.04, 24.48], [-6.53, 7.68, 24.48], [2.18, 3.05, 26.62], [0.1, 4.67, 26.9], [0.04, -0.02, 28.69], [-6.49, 7.66, 28.71], [-0.01, 6.65, 7.68], [-2.18, 1.73, 6.87], [-2.18, 3.06, 9.19], [-4.36, 4.61, 9.33], [-0.0, 6.19, 11.49], [-2.18, 1.57, 11.45], [-2.18, 3.08, 13.65], [-4.36, 4.62, 13.65], [0.0, 6.17, 15.83], [-2.18, 1.54, 15.83], [-2.18, 3.08, 18.01], [-4.36, 4.62, 18.01], [0.0, 6.17, 20.19], [-2.18, 1.54, 20.19], [-2.18, 3.08, 22.37], [-4.36, 4.62, 22.37], [0.04, 6.14, 24.62], [-2.17, 1.59, 24.6], [-2.09, 3.16, 26.79], [-4.36, 4.53, 26.63], [0.0, 5.84, 29.4], [-2.27, 1.66, 29.05], [-3.59, 11.2, 53.67], [0.62, 5.86, 52.77], [-1.56, 3.0, 52.78], [0.75, 8.22, 53.31], [-0.24, 1.85, 51.24], [-4.42, 11.76, 51.37], [-0.21, 8.76, 51.23], [2.01, 4.91, 51.09], [0.85, 8.01, 49.24], [-1.25, 2.59, 49.16], [0.95, 5.7, 49.17], [-3.44, 11.14, 49.17], [2.02, 4.98, 47.23], [-0.14, 8.76, 47.18], [-4.5, 11.85, 47.18], [-0.21, 1.83, 47.13], [-3.48, 11.07, 45.22], [0.95, 5.68, 45.17], [-1.23, 2.6, 45.17], [0.93, 8.06, 45.12], [-0.16, 1.89, 43.21], [-4.5, 11.85, 43.15], [-0.15, 8.77, 43.16], [1.97, 4.91, 43.1], [0.88, 7.99, 41.2], [-1.23, 2.6, 41.14], [0.95, 5.69, 41.15], [-3.43, 11.14, 41.09], [2.02, 4.98, 39.19], [-0.14, 8.76, 39.13], [-4.5, 11.85, 39.13], [-0.21, 1.83, 39.08], [-3.48, 11.07, 37.17], [0.95, 5.68, 37.12], [-1.23, 2.6, 37.12], [0.93, 8.06, 37.07], [-0.11, 1.85, 35.2], [-4.37, 11.8, 35.03], [-0.21, 8.78, 35.13], [2.08, 4.89, 35.1], [0.89, 7.96, 33.27], [-1.29, 2.66, 33.31], [0.93, 5.64, 33.22], [-3.43, 11.17, 32.87], [1.76, 4.93, 31.15], [1.75, 2.55, 31.01], [3.98, 5.75, 31.03], [-0.6, 1.92, 31.16], [-1.41, 5.03, 53.67], [-5.92, 5.86, 52.77], [-3.74, 9.16, 52.78], [-5.79, 8.22, 53.31], [-2.42, 8.01, 51.24], [-2.24, 5.59, 51.37], [-6.75, 8.76, 51.23], [-4.53, 4.91, 51.09], [-5.69, 8.01, 49.24], [-3.43, 8.75, 49.16], [-5.59, 5.7, 49.17], [-1.26, 4.98, 49.17], [-4.52, 4.98, 47.23], [-6.68, 8.76, 47.18], [-2.32, 5.68, 47.18], [-2.38, 7.99, 47.13], [-1.3, 4.91, 45.22], [-5.59, 5.68, 45.17], [-3.41, 8.77, 45.17], [-5.61, 8.06, 45.12], [-2.34, 8.06, 43.21], [-2.32, 5.68, 43.15], [-6.68, 8.77, 43.16], [-4.56, 4.91, 43.1], [-5.66, 7.99, 41.2], [-3.41, 8.76, 41.14], [-5.59, 5.69, 41.15], [-1.25, 4.97, 41.09], [-4.52, 4.98, 39.19], [-6.68, 8.76, 39.13], [-2.32, 5.68, 39.13], [-2.38, 7.99, 39.08], [-1.3, 4.91, 37.17], [-5.59, 5.68, 37.12], [-3.41, 8.77, 37.12], [-5.61, 8.06, 37.07], [-2.43, 8.1, 35.12], [-2.43, 5.74, 35.22], [-6.63, 8.74, 35.07], [-4.66, 4.93, 34.96], [-5.7, 8.0, 32.99], [-3.45, 8.8, 32.98], [-5.53, 5.67, 32.88], [-1.27, 5.01, 33.28], [-4.12, 5.01, 30.95], [0.16, 8.78, 31.11], [-1.85, 5.76, 31.17], [-2.12, 8.09, 31.02]], "largest_force_eV_per_A": 0.015}, "run_times": ["structure search with the learned potential PET-MAD and D3 (162 atoms): 226 s on 16 vCPUs (Intel Xeon).", "r²SCAN+rVV10 potentials and edges of a bulk crystal in our DFT code, 2 runs (2 to 8 atoms): 8 s each on 16 vCPUs (AMD EPYC).", "HSE06 band edges of a bulk crystal in our DFT code, 2 runs (2 to 8 atoms): 15 to 18 s each on 16 vCPUs (AMD EPYC, Intel Xeon).", "r²SCAN+rVV10 relaxation of a slab in our DFT code, 3 runs (66 to 162 atoms): 35 to 303 s each on 16 vCPUs (AMD EPYC).", "r²SCAN+rVV10 single point of a slab in our DFT code, 3 runs (66 to 162 atoms): 49 to 262 s each on 16 vCPUs (AMD EPYC)."]}